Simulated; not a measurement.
{"film": "amorphous In–Ga–Sn oxide (In:Ga:Sn = 4:1:1)", "defect": "an oxygen vacancy", "series": "Oxygen vacancies in amorphous In–Ga–Sn oxide (In:Ga:Sn = 4:1:1), from site to site", "method": "Plane-wave PAW DFT in our DFT code, at the one k-point (¼, ¼, ¼) and at the film's own fixed lattice. r²SCAN found the structures, with the middle of a smooth cutoff at 330 eV in the searches and then at 540 eV. HSE06, DD-PBE0 and HISS are single points at those structures, at 510 eV. DD-PBE0 has 1/ε∞ = 0.254 of exact exchange, by the film's calculated ε∞, and HISS is a double range-separated hybrid. An even number of electrons was relaxed without spin, and then tested for a lower magnetic state in r²SCAN, but in the hybrids only at saddles with a narrow gap. \"HSE06, relaxed\" is no single point, but has each structure converged again in HSE06. At each charge DFT relaxed starting structures about the site, and for a full shell that stayed there a learned potential proposed more. The lowest form at the site was taken, which needn't be the lowest in the cell. Where hops were searched, it then settled, step by step, into any lower minimum that it reaches with its electrons kept, either over less than 0.2 eV or, if that minimum is no hop away, by a way no higher than its lowest hop. Values are for the settled form unless they say otherwise. A vacancy lies at that O site of the perfect film which is left over when all O are matched to those by the least movement, so it can move while trapped electrons stay on some of the same metals. An ionised one often settles at another site, and its main level then includes that move. Annealing, which wasn't done, would let an ionised one find lower sites and the glass close up further about it, and so raise its levels. Where no other start held two electrons, some moved metals or an O by 1 to 3 Å to make room for them, and how fast such a form arises is unknown. A hop moves an O or H by over 1.5 Å to another site, or changes what an H is bonded to. It keeps any trapped electrons at every minimum and saddle on its way, and in r²SCAN has a barrier back of at least 0.15 eV. Its barrier is r²SCAN's highest saddle over the start, with no zero-point energy or correction for images. Where it has several, those within 0.1 eV of that one were tested too, and some lower ones, as where its prefactor is large. Its rate adds the waiting time over any of them that lengthens the wait by a quarter or more in some method. An untested one may still be the slowest. A rate is along that one way, and counts no time in any minimum but the start. A hop's end may fall further. A single hop may be undone, so these aren't the activation energies of diffusion. Climbing-image nudged elastic bands (NEBs) ran towards the likeliest neighbouring minima. A saddle was sought at each hump, and any that converged was relaxed down both sides, until saddles, or NEBs with no hump, joined the two ends, or a few rounds had run. The lowest hops found are given, with each sort of end in turn. Rates are from harmonic transition-state theory with quantum modes and no thermal expansion, times Skodje and Truhlar's tunnelling factor for a parabolic barrier. A prefactor is one saddle's rate divided by exp(−barrier/kT), so it includes the zero-point energy, which the barrier leaves out. Every method's rate has r²SCAN's prefactor, in which any other mode within 15 cm⁻¹ of zero counts as 15. The modes are the whole cell's, at the lower cutoff. Structures and charges are r²SCAN's. A metal counts as bonded to O and to H within 2.65 and 2.45 Å for In, 2.35 and 2.2 Å for Ga and 2.6 and 2.35 Å for Sn. A bond to O is broken or made if it passes that by 0.15 Å on both sides. Coordinates are in Å from the O, the vacant site, the H or the middle of two H.", "film's_making": "The film is modelled by 6 cubic and periodic cells of 155 atoms, with no surface and no hydrogen of their own. They're fully oxidised (In at +3, Ga at +3, Sn at +4), so no cation dopes them, and they have no carriers. A learned potential cooled each from a melt, at 30 K/ps from 1,900 to 700 K, at no pressure. Its cations began mixed at random, and cells so small can't show whether they would separate. r²SCAN relaxed the cells to zero pressure, though a cube keeps a shear stress, mostly of 1 to 2 GPa, and aged them: it put a vacancy (neutral, and +2) or a proton at each O, or a hydride beside each metal atom, relaxed, undid that and relaxed again, and kept forms that were over 0.04 eV lower with no O–O or metal–metal bond. A wider search can still find lower ones. A sputtered or ALD film isn't made so, and its structure may differ.", "known_errors": "A random sample of defects was repeated, across some tens of amorphous oxides of In or Sn with various other cations. At the same structures, 55 r²SCAN barriers differed in VASP by 0.04 eV (root mean square; 5% of their mean). Against the RPA at the same structures, 227 barriers differed by 14% of their mean in r²SCAN, 8% in HSE06, 7% in DD-PBE0 and 18% in HISS (root mean squares). On average r²SCAN's were 7% lower, and HISS's 7% higher. The following tests are of the same methods in amorphous In–Ga–Zn oxides, and not in this film. At 34 sites r²SCAN's search was repeated with twice the effort and another seed. Of their 50 lowest barriers, 37 stayed within 0.05 eV. The rest moved by a median of 24%, and three several-fold, mostly as the defect began in another form. At the full cutoff and with opposite finite differences, 12 hops' r²SCAN prefactors moved by 0.08 of a decade (root mean square; 20%), but the harmonic approximation itself wasn't tested. Converged again in cells eight times as large, in r²SCAN at the lower cutoff, 61 barriers moved by 0.10 eV (root mean square; 12% of their mean), and most where the defect rearranges the film widely. Nine more had saddles whose filled level lay over r²SCAN's conduction edge or within 0.3 eV of it, and at least four of those ionised. Even with their electrons kept at the defect, the nine fell by 25% on average (17% in HSE06 at those structures), and two by over 75%. ", "lab_check": "Nothing that this method gives for defects in this film has been checked against measurements. Against six measured amorphous oxides with Sn or Mg, HSE06's gaps were on average 31% too narrow, and HISS's and DD-PBE0's 12 and 15% off (root mean squares). What follows is of the same method in oxides of In, Ga and Zn alone. We found no measured barrier or rate that is known to be this defect's, so these values are unchecked. Models of films' anneals and transistors' drift that were built on like calculations have missed their tests against measurements.", "cell": {"atoms": "In40 Ga10 Sn10 O95", "side_Å": 12.58, "film's_density_g/cm³": 6.61}, "site": "cell 1, site 147 (In3), an O that was chosen at random, apart from its cell's others", "charges": [{"charge": "+2", "start": {"vacant_O_site_in_the_perfect_film,_which_isn't_the_chosen_one": {"its_metals_(and_how_many_O_each_has)": "Ga at 1.90 Å (5 O), In at 2.12 Å (7 O), In at 2.12 Å (5 O), In at 2.33 Å (5 O)", "Bader_charge_e": -1.3, "electron's_potential_energy_over_the_mean_at_O_eV": 0.07}}, "search": "19 relaxations at neighbouring places, 28 NEBs and 33 saddles", "hops": [{"hop": "the vacancy moves", "saddles_on_the_way": 1, "film's_change": {"furthest_move": "O by 1.87 Å", "move_over_0.5_Å": "2 O and 1 In", "bonds_broken": "2 In–O", "bonds_made": "3 In–O and 1 Ga–O"}, "saddle": {"its_unstable_mode_moves_most": "O", "moving_O's_metals": "In at 1.98 Å (5 O), In at 2.01 Å (5 O), In at 2.26 Å (5 O)", "atoms_within_3.5_Å_of_the_moving_O_xyz": "O 0.00 0.00 0.00; In -1.83 -0.69 0.33; In 1.23 1.48 -0.58; In 1.30 -1.68 -0.76; O 0.75 -2.30 1.18; O 2.62 -0.11 -0.66; In 0.58 -0.98 2.68; Ga -1.63 1.23 -2.23; O -2.74 1.08 -0.70; O 0.18 1.61 -2.59; O -1.55 -2.58 -0.56; O -1.70 -0.76 2.45; O 1.64 2.24 1.41; O 0.55 -1.58 -2.72; O -1.12 3.04 0.34", "imaginary_wavenumber_cm⁻¹": 98}, "end": {"metals_about_the_emptied_site": "In4"}, "end_over_the_start_eV": {"r²SCAN": -0.32, "HSE06": -0.35, "DD-PBE0": -0.35, "HISS": -0.36, "HSE06, relaxed": -0.35}, "barrier_eV": {"r²SCAN": 0.32, "HSE06": 0.23, "DD-PBE0": 0.23, "HISS": 0.17, "HSE06, relaxed": 0.24}, "barrier's_range_across_methods": {"eV": 0.15, "percent_of_their_mean": 63}, "zero-point_change_eV": 0.01, "rates": {"100 °C": {"prefactor_THz": 1.1, "log10_of_the_rate_per_second": {"r²SCAN": 7.7, "HSE06": 8.9, "DD-PBE0": 8.9, "HISS": 9.8, "HSE06, relaxed": 8.8}, "range_in_decades": 2.0}, "250 °C": {"prefactor_THz": 1.1, "log10_of_the_rate_per_second": {"r²SCAN": 9.0, "HSE06": 9.9, "DD-PBE0": 9.8, "HISS": 10.4, "HSE06, relaxed": 9.8}, "range_in_decades": 1.4}, "400 °C": {"prefactor_THz": 1.2, "log10_of_the_rate_per_second": {"r²SCAN": 9.7, "HSE06": 10.4, "DD-PBE0": 10.3, "HISS": 10.8, "HSE06, relaxed": 10.3}, "range_in_decades": 1.1}}}, {"hop": "the vacancy moves", "saddles_on_the_way": 2, "film's_change": {"furthest_move": "O by 2.18 Å", "move_over_0.5_Å": "5 O", "bonds_broken": "6 In–O", "bonds_made": "4 In–O"}, "saddle": {"its_unstable_mode_moves_most": "O", "moving_O's_metals": "Ga at 1.77 Å (4 O), In at 2.03 Å (5 O)", "atoms_within_3.5_Å_of_the_moving_O_xyz": "O 0.00 0.00 0.00; Ga -0.26 -1.22 1.26; In 0.97 1.77 -0.28; O 0.62 1.47 -2.36; In -1.57 -1.94 -1.45; O -1.05 -2.67 0.46; O 0.48 -2.14 -1.99; O -0.47 2.74 1.18; O 1.07 -2.03 2.23; O -1.51 -0.97 2.66; O -3.07 -0.61 -0.93; In -2.54 2.06 0.76; In 0.63 -0.42 -3.30; In 2.24 -2.43 -0.92", "imaginary_wavenumber_cm⁻¹": 63}, "end": {"metals_about_the_emptied_site": "In2Ga"}, "end_over_the_start_eV": {"r²SCAN": 0.23, "HSE06": 0.17, "DD-PBE0": 0.17, "HISS": 0.13, "HSE06, relaxed": 0.16}, "barrier_eV": {"r²SCAN": 0.56, "HSE06": 0.53, "DD-PBE0": 0.53, "HISS": 0.51, "HSE06, relaxed": 0.51}, "barrier's_range_across_methods": {"eV": 0.05, "percent_of_their_mean": 9}, "zero-point_change_eV": 0.02, "other_saddles_that_slow_it": [{"over_r²SCAN's_highest_eV": {"r²SCAN": -0.06, "HSE06": -0.02, "DD-PBE0": -0.02, "HISS": 0.02}, "imaginary_wavenumber_cm⁻¹": 101, "zero-point_change_eV": 0.0, "prefactor_THz": {"100 °C": 2.8, "250 °C": 2.8, "400 °C": 2.8}}], "rates": {"100 °C": {"prefactor_THz": 0.5, "log10_of_the_rate_per_second": {"r²SCAN": 4.2, "HSE06": 4.5, "DD-PBE0": 4.5, "HISS": 4.6, "HSE06, relaxed": 4.8}, "range_in_decades": 0.6}, "250 °C": {"prefactor_THz": 0.55, "log10_of_the_rate_per_second": {"r²SCAN": 6.4, "HSE06": 6.6, "DD-PBE0": 6.6, "HISS": 6.7, "HSE06, relaxed": 6.8}, "range_in_decades": 0.4}, "400 °C": {"prefactor_THz": 0.58, "log10_of_the_rate_per_second": {"r²SCAN": 7.6, "HSE06": 7.7, "DD-PBE0": 7.7, "HISS": 7.8, "HSE06, relaxed": 7.9}, "range_in_decades": 0.3}}, "notes": ["Its rates count the other saddle given too, while the barrier and the prefactor beside them are those of r²SCAN's highest alone. A height over it is from single points at both saddles, as the search left them, with spin tested only at a narrow gap. Relaxed HSE06 takes HSE06's."]}, {"hop": "the vacancy moves", "saddles_on_the_way": 1, "film's_change": {"furthest_move": "O by 3.05 Å", "move_over_0.5_Å": "6 O and 2 In", "bonds_broken": "8 In–O", "bonds_made": "5 In–O, 1 Ga–O and 1 Sn–O"}, "saddle": {"its_unstable_mode_moves_most": "O", "moving_O's_metals": "In at 1.99 Å (6 O), In at 2.13 Å (5 O), In at 2.16 Å (6 O)", "atoms_within_3.5_Å_of_the_moving_O_xyz": "O 0.00 0.00 0.00; In -0.85 0.71 1.65; In 2.06 -0.51 0.10; In -0.47 -0.91 -1.90; O 1.60 -0.48 -1.99; O 1.26 -0.77 2.18; O -1.44 0.97 -2.02; Ga -0.87 2.45 -1.18; O -1.88 -2.08 -0.94; O -1.87 2.43 0.47; O 0.69 2.01 2.28; O 0.98 2.73 -1.32; O -2.96 0.18 1.53; In 1.96 2.65 0.72; In 0.62 -2.71 2.02", "imaginary_wavenumber_cm⁻¹": 102}, "end": {"metals_about_the_emptied_site": "In4"}, "end_over_the_start_eV": {"r²SCAN": -0.18, "HSE06": -0.28, "DD-PBE0": -0.28, "HISS": -0.37, "HSE06, relaxed": -0.37}, "barrier_eV": {"r²SCAN": 0.89, "HSE06": 0.71, "DD-PBE0": 0.71, "HISS": 0.58, "HSE06, relaxed": 0.73}, "barrier's_range_across_methods": {"eV": 0.31, "percent_of_their_mean": 43}, "zero-point_change_eV": 0.05, "rates": {"100 °C": {"prefactor_THz": 0.26, "log10_of_the_rate_per_second": {"r²SCAN": -0.6, "HSE06": 1.8, "DD-PBE0": 1.8, "HISS": 3.6, "HSE06, relaxed": 1.6}, "range_in_decades": 4.2}, "250 °C": {"prefactor_THz": 0.34, "log10_of_the_rate_per_second": {"r²SCAN": 3.0, "HSE06": 4.7, "DD-PBE0": 4.7, "HISS": 5.9, "HSE06, relaxed": 4.5}, "range_in_decades": 3.0}, "400 °C": {"prefactor_THz": 0.38, "log10_of_the_rate_per_second": {"r²SCAN": 4.9, "HSE06": 6.2, "DD-PBE0": 6.2, "HISS": 7.2, "HSE06, relaxed": 6.1}, "range_in_decades": 2.3}}}]}, {"charge": "0", "start": {"vacant_O_site_in_the_perfect_film": {"its_metals_(and_how_many_O_each_has)": "In at 2.08 Å (5 O), In at 2.10 Å (5 O), In at 2.10 Å (6 O)", "Bader_charge_e": -1.25, "electron's_potential_energy_over_the_mean_at_O_eV": 0.29}, "trapped_electrons": {"of_the_highest_filled_level": "In with 4 O has 17% (and gains 0.53 e), In with 4 O has 14% (and gains 0.43 e), In with 5 O has 8% (and gains 0.25 e)", "closest_of_those_metals": "In–In at 3.11 Å, against 3.55 in the perfect film"}}, "search": "14 relaxations at neighbouring places, 11 NEBs and 13 saddles", "ionising": "It can give electrons to the conduction band. In r²SCAN the lowest such way found has its top 0.15 eV over the start. That is only an upper bound, and has no rate, since the band lies well over its true edge at this k-point.", "hops": "None with a converged saddle and its electrons trapped all the way was found within about 3.5 eV, which doesn't show that there is none.", "notes": ["The search went on past any minimum in which its electrons stayed on the same two metals, or in the same lone pair of a Sn, Sb or Ge, and counted that as its own site."]}], "note_on_the_runs": "A run of rough relaxations has up to four, with the time of all and the steps of the longest.", "run_times": ["rough r²SCAN relaxations of a search, in our DFT code, 11 runs (154 atoms): 135 to 695 s each on 4 vCPUs (AMD EPYC, Intel Xeon).", "rough r²SCAN bands, with their saddles and descents, in our DFT code, 39 runs (154 atoms): 283 to 8,661 s each on 4 vCPUs (AMD EPYC, Intel Xeon).", "r²SCAN saddle search and single point, in our DFT code, 4 runs (154 atoms): 211 to 787 s each on 8 vCPUs (AMD EPYC, Intel Xeon).", "single points in HSE06, DD-PBE0, HISS, with the search for lower states, in our DFT code, 6 runs (154 atoms): 37 to 51 s each on one H100.", "HSE06 saddle search and single point, in our DFT code, 3 runs (154 atoms): 31 to 37 s each on one H100.", "r²SCAN relaxation and single point, in our DFT code, 3 runs (154 atoms): 156 to 437 s each on 8 vCPUs (AMD EPYC, Intel Xeon).", "HSE06 relaxation and single point, in our DFT code, 3 runs (154 atoms): 21 to 31 s each on one H100.", "the whole cell's rough r²SCAN force constants, by finite differences, in our DFT code, 5 runs (154 atoms): 136 to 217 s each on one H100.", "single points in r²SCAN, HSE06, DD-PBE0, HISS, with the search for lower states, in our DFT code, 2 runs (154 atoms): 45 to 61 s each on one H100."]}